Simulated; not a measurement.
{"formula": "Ca5As2", "space_group": "P-1", "property": "orbital make-up of the electronic states", "method": {"name": "r²SCAN+rVV10, with Löwdin's projections of the states", "program": "our DFT code", "known_error": "In our tests on 61 crystals, our DFT code and VASP agreed within 0.05 eV on a centre and 1 point on a share nine times in ten, but another choice of orbitals often changes a share by 10 to 60% of itself, and typically moves a centre by 0.1 eV, or by 0.3 for an early metal's d and 0.7 for a metal's p."}, "notes": ["Our DFT code projects the states on free atoms' orbitals, made orthogonal by Löwdin's method, and our own script averages over energy, so counts and shares are approximate.", "A shell's centre is the mean energy of the middle 80% of its filled states, over all its element's atoms, and its marks are the means around their 10% and 90% points. Its count includes its share of the bonds, so a formally empty shell has one too.", "Energies are from the Fermi level, and states are counted down to −17 eV. A shell may have gaps between its marks, so its centre is a mean and needn't be a level. Weight in a distant band can pull a mark far out, and the centre too.", "Densities of states are of both spins, and are converged to about 5%, except beside narrow peaks and in dips. Those at the Fermi level are averaged over about 0.1 eV, so beside a steep edge they take in its tail.", "The rest of the states lies in shells that aren't named, such as most elements' outer s, or in no orbital, as between the atoms. Most metals' empty p shells aren't projected on, so their neighbours' counts and shares take in part of that weight.", "The empty d shell of Ca is projected on for the shares, and not for the counts.", "The d shell of Ca is wide enough to take in part of the neighbours' states, so its weight at the Fermi level can be too high."], "caution": "The crystal's structure or ground state is in some doubt; see the notes after the results.", "structure": {"cell": {"a": 6.766, "b": 7.729, "c": 8.631, "alpha": 96.2, "beta": 109.46, "gamma": 90.17}, "sites": [["Ca", "2i", 0.0032, 0.4213, 0.1939], ["Ca", "2i", 0.1896, 0.9093, 0.177], ["Ca", "2i", 0.2007, 0.1769, 0.5669], ["Ca", "2i", 0.3656, 0.6915, 0.5669], ["Ca", "2i", 0.412, 0.2553, 0.0048], ["As", "2i", 0.2014, 0.9165, 0.8024], ["As", "2i", 0.4313, 0.5866, 0.2304]], "relaxed_in": "r²SCAN+rVV10", "starting_structure": "a guess, made by putting other elements into a known structure and scaling its cell"}, "values": {"filled_shells": {"As 4s": {"electrons_per_atom": 1.8, "centre_eV": -10.83, "lower_mark_eV": -11.0, "upper_mark_eV": -9.2}, "As 4p": {"electrons_per_atom": 5.0, "centre_eV": -2.81, "lower_mark_eV": -3.8, "upper_mark_eV": -1.8}}, "states_at_the_fermi_level_per_eV_per_atom": 0.11, "mean_states_per_eV_per_atom_in_ranges_from_the_fermi_level": {"−1.5 to 0 eV": 0.38, "−0.3 to 0 eV": 0.17, "0 to 0.3 eV": 0.43, "0 to 1.5 eV": 0.74}, "shares_at_the_fermi_level_percent": {"Ca 3d": 64, "As 4p": 8, "As 4s": 1, "the rest": 28}, "states_at_the_fermi_level_per_eV_per_atom_of_its_element": {"Ca 3d": 0.1, "As 4s": 0.002, "As 4p": 0.03}}, "ground_state": {"method": "r²SCAN+rVV10", "program": "our DFT code", "energy_above_hull_meV_per_atom": 73, "magnetic_order": "antiferromagnetic"}, "notes_on_the_results": {"notes": ["Within 1.5 eV of the Fermi level the density of states, per eV and atom and averaged over about 0.1 eV, is highest (1.03) at +1.40 eV. Within 1.5 eV of the Fermi level it is lowest (0.041) at the lower end of that range.", "The remaining notes are on the crystal's structure and ground state.", "The crystal's relaxation began in space group C2/c with 14 atoms in the primitive cell, and didn't keep that symmetry.", "Only some starts reach its moments, and DFT often gives such a metal moments that the real one lacks, so this one's may not be real.", "The ground state's bands, in r²SCAN+rVV10, touch or overlap only slightly, and that functional can close a real gap."]}, "run_times": {"this_property": ["Our DFT code, r²SCAN+rVV10 single point with density of states, 2 runs (14 atoms, 150 k-points, 792-point k-mesh for the density of states, spin-polarised): 18 to 28 min each on 16 vCPUs.", "Of these, the runs added for the analysis of the shells (methods run: r²SCAN+rVV10) used 4.8 vCPU-hours.", "Of these, the runs added for the analysis of the Fermi level (methods run: r²SCAN+rVV10) used 7.3 vCPU-hours.", "A calculation may also rest on runs that weren't added for it."]}}